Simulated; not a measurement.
{"formula": "Ag(IO3)2", "space_group": "P2_1", "property": "magnetic ground state among collinear orders", "method": {"name": "r²SCAN", "program": "dft", "known_error": "On insulators without a U in our tests, it told rightly whether a magnet has a net moment or is an antiferromagnet in 124 of 135, missed measured ordered moments by 0.4 μB on average, and gave an order to 9 of 22 that really have none. Its competing phases and elements may have used any of our builds. Put on one zero, their energies agreed within 0.13 meV per atom in nine of ten, but about one magnetic run in fifty ended in another state."}, "notes": ["The moments are spins alone, and a site's is that within a sphere whose radius is about 0.4 of its atom's shortest bond.", "A label such as O2 counts that element's sites, in the structure's order.", "The values with spin–orbit coupling rest on a further run, with no atom moved and the spins started along c. All the others leave it out."], "caution": "Some of these results are doubtful; see the notes after them.", "values": {"magnetic_order": "antiferromagnetic", "kind_of_order_is_decided_in_this_method": true, "net_moment_μB_per_formula_unit": 0.0, "site_moments_μB": {"Ag": [0.48, -0.48], "O2": [0.09, -0.09], "O3": [0.11, -0.11], "O4": [0.07, -0.07], "O6": [0.13, -0.13]}, "with_spin_orbit": {"sizes_of_spin_moments_μB": {"Ag": 0.47}}, "without_it_on_the_same_k_points": {"sizes_of_spin_moments_μB": {"Ag": 0.48}}, "list_of_orders": [{"order": "the ground state's order (spins opposed in none of the Ag–Ag pairs at 4.91 Å, none at 5.76 Å, all at 5.91 Å and none at 6.19 Å)", "energy_meV_per_magnetic_atom": -1.9}, {"order": "spins opposed in none of the Ag–Ag pairs at 4.91 Å, none at 5.76 Å, none at 5.91 Å and all at 6.19 Å", "energy_meV_per_magnetic_atom": -1.8}, {"order": "spins opposed in none of the Ag–Ag pairs at 4.91 Å, none at 5.76 Å, all at 5.91 Å and all at 6.19 Å", "energy_meV_per_magnetic_atom": -0.9}, {"order": "spins opposed in all of the Ag–Ag pairs at 4.91 Å, half at 5.76 Å, none at 5.91 Å and half at 6.19 Å", "energy_meV_per_magnetic_atom": -0.1}, {"order": "parallel spins", "energy_meV_per_magnetic_atom": 0}]}, "structure": {"cell": {"a": 5.91, "b": 4.908, "c": 9.898, "beta": 97.13}, "sites": [["Ag", "2a", 0.2228, 0, 0.2443], ["I", "2a", 0.2634, 0.5984, 0.5719], ["I", "2a", 0.2623, 0.0809, 0.9049], ["O", "2a", 0.0255, 0.8037, 0.6089], ["O", "2a", 0.1122, 0.3223, 0.7816], ["O", "2a", 0.1488, 0.2169, 0.0553], ["O", "2a", 0.354, 0.7984, 0.4313], ["O", "2a", 0.4638, 0.7461, 0.0833], ["O", "2a", 0.473, 0.7439, 0.7057]], "relaxed_in": "r²SCAN", "starting_structure": "a guess, made by putting other elements into another crystal's structure, and relaxing or resizing it with learned potentials"}, "ground_state": {"method": "r²SCAN", "program": "dft", "energy_above_hull_meV_per_atom": 24}, "notes_on_the_results": {"notes": ["By their coarse meshes of k-points, the list's energies can be several meV off.", "Spins are parallel out to 5.76 Å, and opposed in all of the Ag–Ag pairs at 5.91 Å and in none at 6.19 Å. The spins form alternating (1 0 −1) layers, 5.3 Å apart.", "This is the lowest state found from 11 collinear starts. The list's distances and energies, per Ag, are from rougher runs with fewer k-points, on the structure relaxed from parallel spins. With the full k-points, and relaxed only where that promised a gain, this state lies 1.9 meV per Ag below parallel spins. Relaxing this order promised next to no gain, so its structure is the one to which the parallel start relaxed. The list leaves out further states, from +0.5 up.", "Without a U, the gap in r²SCAN of a compound with moments on an open d shell can be several times too narrow."]}}